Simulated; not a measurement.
{"material": "R-3m PdCoO₂(01-12) on Ibam SiSe₂(010)", "family": "metals on semiconductors and insulators", "design": {"substrate": "SiSe2", "film": "PdCoO2", "fit": 1}, "method": "One abrupt interface between two stoichiometric slabs in vacuum, at 0 K, with the film strained to the substrate. Indices are on the axes of each space group's standard setting. Each crystal was relaxed beforehand in r²SCAN+rVV10 in VASP. The learned potential PET-MAD ranked its faces and endings, and with D3 chose the arrangement, and but for magnetic metals and some other magnets set the film's thinning and inner displacements and each slab's far face, which DFT holds as they are. r²SCAN+rVV10 in our DFT code (PAW, 480 eV, dipole correction) relaxed up to 6 Å on each side of the interface, and the same atoms of each slab alone, for up to three pairs of endings. The values are those of the pair with the highest work of separation less the cost of its two cuts, which is the potential's less what the bare slabs gain in DFT. Band edges are those of the unstrained bulk crystals in HSE06, plus any spin–orbit shift from r²SCAN in VASP, lined up by the atoms' potentials in each slab's middle, and followed to the interface along any field there.", "check_against_measurements": {"summary": "The barriers were compared with published measurements on 249 pairs, whatever face was measured and with a pair's two barriers related by its measured gap, and were 0.45 eV off for electrons and 0.53 for holes (root mean square), with the largest misses on wide gaps. Their differences between two substrates under one metal beat predicting none, though for electrons only narrowly without the gaps of over 5 eV, but those between two metals on one substrate didn't: they were 0.44 eV off against 0.38, though 70% of those measured at 0.2 eV or more had the right sign. The works were compared with those of 62 pairs, mostly from liquid drops on ceramics or glass and then raised by 28% (the median by which the solid metals' calculated surface energies exceed their liquids' measured surface tensions), and were 0.76 J/m² too high on average, most of all on nitrides, SiC and diamond, and their differences were worse than predicting none (1.04 against 0.54 J/m²). The dipole is unchecked. Where two metals' barriers were calculated to differ by 0.65 eV or more, the measured difference was typically a third of that, so a ranking of metals is the calculation's, and may not hold in real contacts. The 25 electron barriers that were calculated at 0.6 eV or less, with 1.5 eV or more for holes, were 0.5 eV too low on average. About a fifth of the library was added after this comparison: most of its magnets, ordered alloys and semimetals, every crystal of over 24 atoms, and those with Pr, Nd or a noble gas. Eleven electron barriers with those metals, seven of them Cr's, were then 0.77 eV off, or 0.43 without Cr on BN, which was 2.2 eV too low. Three more were stopped unfinished.", "properties": {"electron barrier": {"bar": "missed, with an error in a change of substrate of 0.63 eV, against a bar of 0.40 and 1.31 for predicting no change", "least_change_taken_as_resolved": "0.65 eV"}, "hole barrier": {"bar": "missed, with an error in a change of substrate of 0.80 eV, against a bar of 0.40 and 1.71 for predicting no change", "least_change_taken_as_resolved": "0.8 eV"}}, "failed": {"a barrier's change between two metals on one substrate": "an error of 0.44 eV, against a bar of 0.40 and 0.38 for predicting no change", "work of separation": "an error in a change of 1.04 J/m², against a bar of 0.45 and 0.54 for predicting no change"}}, "warnings": ["Nothing tests how far the two crystals would react in time, or whether this interface could be grown. Other faces, endings or oxygen contents can give very different values."], "caution": "Some of these results are doubtful; see the notes after them.", "substrate": {"formula": "SiSe2", "space_group": "Ibam", "lattice_lengths_A": [6.008, 9.642, 5.851], "face": "(010)", "cells_in_the_ending": 1, "outer_planes_before_relaxing": "Se₂, Si₂ at 1.2 Å, Se₂ at 2.4 Å", "on_the_relaxed_bare_face": "each element's outermost atom lies at a depth of 0.0 Å for Se and 1.2 Å for Si", "hse06_gap_eV": 2.66, "r2scan_rvv10_gap_without_spin_orbit_coupling_eV": 2.04, "spin_orbit_coupling_included": true, "bare_ionisation_energy_eV": 6.21, "bare_electron_affinity_eV": 3.55}, "film": {"formula": "PdCoO2", "space_group": "R-3m", "lattice_lengths_A": [2.817, 2.817, 17.74], "face": "(01-12)", "cells_in_the_ending": 1, "outer_planes_before_relaxing": "O, PdCo at 0.5 Å, O at 1.1 Å, O at 2.4 Å", "on_the_relaxed_bare_face": "each element's outermost atom lies at a depth of 0.0 Å for O, 0.5 Å for Co and 0.6 Å for Pd", "note": "The lattice lengths are the unstrained crystal's, and the bare levels the strained film's.", "bare_work_function_eV": 5.05}, "fit": "2 cells of PdCoO₂(01-12) on 1 of SiSe₂(010), with [2-1-10] along [001], in 35.1 Å² and 64 atoms; the film is strained by +3.9% and −2.0% in the plane and −0.5% along its normal", "values": {"electron_barrier_eV": 0.65, "hole_barrier_eV": 2.0, "work_of_separation_J_per_m2": 0.56, "shortest_distance_across_A": 2.5, "interface_dipole_eV": 0.84}, "standard_errors": {}, "definitions": {"electron_barrier_eV": "The substrate's conduction edge less the Fermi level.", "hole_barrier_eV": "The Fermi level less the substrate's valence edge.", "work_of_separation_J_per_m2": "The energy to part the interface into two relaxed slabs, with the film still strained.", "shortest_distance_across_A": "The shortest distance between an atom of the substrate and one of the film.", "interface_dipole_eV": "How far joining raises the film's levels against the substrate's, from where a common vacuum level puts them."}, "search": ["the learned potential PET-MAD, with D3's dispersion, relaxed 32 placings, and has a work of separation of 0.61 J/m² for this one", "SiSe₂ ends, before relaxing and in one cell of its face, in Se₂, Si₂ at 1.2 Å, Se₂ at 2.4 Å", "PdCoO₂ ends, before relaxing and in one cell of its face, in O, PdCo at 0.5 Å, O at 1.1 Å, O at 2.4 Å"], "other_endings": [], "bonding": "shortest distance across 2.50 Å (Co–Se, the film's atom first); contacts within 1.17 times their covalent radii and 0.7 Å of both atoms' shortest: Co–Se 2.8 per nm² at 2.50 Å, Pd–Se 5.7 per nm² at 2.82 Å", "structure": {"cell_A": [[5.851, 0.0, 0.0], [0.0, 6.008, 0.0], [0.0, 0.0, 43.2]], "symbols": "Se Se Si Si Se Se Se Se Si Si Se Se Se Se Si Si Se Se Se Se Si Si Se Se O Co Pd O O Co Pd O O Co Pd O O Co Pd O O Co Pd O O Co Pd O O Co Pd O O Co Pd O O Co Pd O O Co Pd O", "substrate_atoms": 24, "positions_from_the_learned_potential_A": [[5.85, 4.27, 7.05], [2.92, 1.77, 7.04], [4.39, 3.01, 8.27], [1.46, 3.01, 8.27], [5.85, 1.74, 9.47], [2.92, 4.28, 9.48], [2.93, 1.28, 11.93], [0.0, 4.73, 11.93], [1.46, 0.0, 13.13], [4.39, 0.0, 13.13], [2.93, 4.73, 14.32], [0.0, 1.28, 14.32], [0.0, 4.29, 16.75], [2.93, 1.72, 16.75], [4.39, 3.0, 17.95], [1.46, 3.0, 17.95], [0.0, 1.72, 19.15], [2.93, 4.29, 19.15], [2.94, 1.27, 21.54], [0.01, 4.74, 21.49], [1.46, 5.99, 22.71], [4.41, 5.99, 22.71], [2.93, 4.6, 23.8], [0.01, 1.26, 23.98], [1.47, 1.87, 36.16], [0.01, 0.86, 35.62], [1.47, 3.73, 35.57], [1.47, 5.7, 35.16], [0.01, 1.26, 33.82], [1.47, 0.16, 33.32], [0.01, 3.17, 33.29], [0.01, 5.08, 32.78], [1.47, 0.67, 31.49], [0.01, 5.58, 30.97], [1.47, 2.57, 30.97], [1.47, 4.48, 30.44], [0.01, 0.08, 29.16], [1.47, 4.99, 28.62], [0.01, 1.99, 28.66], [0.01, 3.9, 28.13], [1.47, 5.48, 26.79], [0.01, 4.3, 26.34], [1.48, 1.41, 26.35], [1.45, 3.28, 25.79], [4.39, 1.87, 36.16], [2.93, 0.86, 35.62], [4.39, 3.73, 35.57], [4.39, 5.7, 35.16], [2.93, 1.26, 33.82], [4.39, 0.16, 33.32], [2.93, 3.17, 33.29], [2.93, 5.08, 32.78], [4.4, 0.67, 31.49], [2.93, 5.58, 30.97], [4.4, 2.57, 30.97], [4.39, 4.48, 30.44], [2.93, 0.08, 29.15], [4.39, 4.99, 28.62], [2.93, 1.99, 28.63], [2.93, 3.9, 28.08], [4.4, 5.47, 26.79], [2.93, 4.34, 26.27], [4.39, 1.41, 26.35], [4.42, 3.28, 25.79]], "relaxed_positions_A": [[5.85, 4.27, 7.05], [2.92, 1.77, 7.04], [4.39, 3.01, 8.27], [1.46, 3.01, 8.27], [5.85, 1.74, 9.47], [2.92, 4.28, 9.48], [2.93, 1.28, 11.93], [0.0, 4.73, 11.93], [1.46, 0.0, 13.13], [4.39, 0.0, 13.13], [2.93, 4.73, 14.32], [0.0, 1.28, 14.32], [0.0, 4.29, 16.75], [2.93, 1.72, 16.75], [4.39, 3.0, 17.95], [1.46, 3.0, 17.95], [0.0, 1.72, 19.15], [2.93, 4.29, 19.15], [2.93, 1.27, 21.53], [0.01, 4.71, 21.46], [1.46, 5.98, 22.69], [4.41, 5.97, 22.69], [2.93, 4.58, 23.78], [0.01, 1.19, 23.99], [1.47, 1.89, 36.17], [0.01, 0.88, 35.63], [1.47, 3.75, 35.58], [1.47, 5.71, 35.17], [0.01, 1.27, 33.83], [1.47, 0.18, 33.33], [0.01, 3.19, 33.3], [0.01, 5.1, 32.79], [1.47, 0.69, 31.5], [0.01, 5.6, 30.98], [1.47, 2.59, 30.98], [1.47, 4.5, 30.45], [0.01, 0.09, 29.17], [1.47, 5.0, 28.63], [0.01, 2.0, 28.67], [0.01, 3.91, 28.14], [1.48, 5.48, 26.81], [0.01, 4.31, 26.35], [1.5, 1.42, 26.37], [1.44, 3.3, 25.8], [4.39, 1.89, 36.17], [2.93, 0.88, 35.63], [4.4, 3.75, 35.58], [4.39, 5.71, 35.17], [2.93, 1.27, 33.83], [4.39, 0.18, 33.33], [2.93, 3.19, 33.3], [2.93, 5.1, 32.79], [4.4, 0.69, 31.5], [2.93, 5.6, 30.98], [4.4, 2.59, 30.98], [4.39, 4.5, 30.45], [2.93, 0.09, 29.16], [4.39, 5.0, 28.63], [2.93, 2.0, 28.64], [2.93, 3.9, 28.09], [4.39, 5.48, 26.81], [2.93, 4.36, 26.27], [4.37, 1.42, 26.37], [4.42, 3.3, 25.8]], "largest_force_eV_per_A": 0.035}, "notes_on_the_results": {"known_limit": "Against measurements of liquid metals on crystals with a gap, this method's works of separation did worse than predicting no change. They are those of ideal, clean faces, and can be many times the measured ones, above all on diamond, SiC and nitrides. Our DFT code often warns that a k-mesh, which is shifted off Γ, lacks the crystal's symmetry. For 107 bulk crystals with that warning, the HSE06 gaps were within 0.1 eV of VASP's. Its effect on the slabs is untested. "}, "run_times": ["structure search with the learned potential PET-MAD and D3 (64 atoms): 134 s on 16 vCPUs (AMD EPYC).", "r²SCAN+rVV10 potentials and edges of a bulk crystal in our DFT code (6 atoms): 6 s on 16 vCPUs (AMD EPYC).", "HSE06 band edges of a bulk crystal in our DFT code (6 atoms): 11 s on 16 vCPUs (AMD EPYC).", "r²SCAN+rVV10 relaxation of a slab in our DFT code, 3 runs (24 to 64 atoms): 38 to 206 s each on 16 vCPUs (Intel Xeon).", "r²SCAN+rVV10 single point of a slab in our DFT code, 3 runs (24 to 64 atoms): 60 to 436 s each on 16 vCPUs (Intel Xeon)."]}